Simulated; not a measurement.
{"formula": "BaMgAu2", "space_group": "Pnma", "property": "orbital make-up of the electronic states", "method": {"name": "r²SCAN, with Löwdin's projections of the states", "program": "our DFT code", "known_error": "In our tests on 61 crystals, our DFT code and VASP agreed within 0.05 eV on a centre and 1 point on a share nine times in ten, but another choice of orbitals often changes a share by 10 to 60% of itself, and typically moves a centre by 0.1 eV, or by 0.3 for an early metal's d and 0.7 for a metal's p."}, "notes": ["Our DFT code projects the states on free atoms' orbitals, made orthogonal by Löwdin's method, and our own script averages over energy, so counts and shares are approximate.", "A shell's centre is the mean energy of the middle 80% of its filled states, over all its element's atoms, and its marks are the means around their 10% and 90% points. Its count includes its share of the bonds, so a formally empty shell has one too.", "Energies are from the Fermi level, and states are counted down to −12 eV, or −17 for Ba 5p. A shell may have gaps between its marks, so its centre is a mean and needn't be a level. Weight in a distant band can pull a mark far out, and the centre too.", "Densities of states are of both spins, and are converged to about 5%, except beside narrow peaks and in dips. Those at the Fermi level are averaged over about 0.1 eV, so beside a steep edge they take in its tail.", "The empty d shell of Ba is projected on for the shares, and not for the counts.", "The d shell of Ba is wide enough to take in part of the neighbours' states, so its weight at the Fermi level can be too high.", "These states are calculated without spin–orbit coupling, which would split Au 5d and Ba 5p."], "caution": "Some of these results are doubtful; see the notes after them.", "structure": {"cell": {"a": 8.15, "b": 4.612, "c": 11.316}, "sites": [["Ba", "4c", 0.1479, 0.25, 0.1362], ["Mg", "4c", 0.4764, 0.25, 0.8973], ["Au", "4c", 0.1531, 0.25, 0.8108], ["Au", "4c", 0.2112, 0.25, 0.4315]], "relaxed_in": "r²SCAN", "starting_structure": "a guess, made by putting other elements into another crystal's structure, and relaxing or resizing it with learned potentials"}, "values": {"filled_shells": {"Ba 5p": {"electrons_per_atom": 6.0, "centre_eV": -14.06, "lower_mark_eV": -14.2, "upper_mark_eV": -14.0}, "Au 5d": {"electrons_per_atom": 9.8, "centre_eV": -4.77, "lower_mark_eV": -5.7, "upper_mark_eV": -3.9}}, "states_at_the_fermi_level_per_eV_per_atom": 0.5, "mean_states_per_eV_per_atom_in_ranges_from_the_fermi_level": {"−1.5 to 0 eV": 0.31, "−0.3 to 0 eV": 0.33, "0 to 0.3 eV": 0.57, "0 to 1.5 eV": 0.65}, "shares_at_the_fermi_level_percent": {"Ba 5d": 37, "Au 5d": 5, "the rest": 58}, "states_at_the_fermi_level_per_eV_per_atom_of_its_element": {"Ba 5d": 0.74, "Au 5d": 0.047}}, "ground_state": {"method": "r²SCAN", "program": "our DFT code", "energy_above_hull_meV_per_atom": 0, "magnetic_order": "none"}, "notes_on_the_results": {"notes": ["Within 1.5 eV of the Fermi level the density of states, per eV and atom and averaged over about 0.1 eV, is highest (0.78) at +1.40 eV. Within 1.5 eV of the Fermi level it is lowest (0.19) at the lower end of that range.", "The rest of the states lies in shells that aren't named, such as most elements' outer s, or in no orbital, as between the atoms. At the Fermi level it is so large that the named shells are a poor description. Most metals' empty p shells aren't projected on, so their neighbours' counts and shares take in part of that weight.", "The remaining notes are on the crystal's structure and ground state.", "Learned potentials relaxed some other structures of this formula and put them higher, and DFT didn't calculate them, so one may still be lower."]}, "run_times": {"this_property": ["Our DFT code, r²SCAN single point with density of states, 2 runs (16 atoms, 160 k-points, 672-point k-mesh for the density of states): 61 to 65 s each on 16 vCPUs (AMD EPYC).", "Of these, the runs added for the analysis of the shells (methods run: r²SCAN) used 16 vCPU-minutes.", "Of these, the runs added for the analysis of the Fermi level (methods run: r²SCAN) used 17 vCPU-minutes.", "A calculation may also rest on runs that weren't added for it."]}}